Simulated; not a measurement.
{"subject": "Diffusion of B along the Σ3 (111)[1-10] symmetric tilt boundary of W (bcc)", "series": ["Solutes and the host's own atoms diffusing along the Σ3 (111)[1-10] symmetric tilt boundary of W (bcc), in which the moving element changes", "Diffusion of B along grain boundaries of W (bcc), in which the boundary changes", "Diffusion of B along the Σ3 (111)[1-10] symmetric tilt boundary of metals, in which the host changes"], "method": "Plane-wave PAW r²SCAN, at a cutoff of 330 eV, with no spin–orbit coupling, zero-point energy, tunnelling or entropy. The periodic cell has 120 sites and one defect, 9.0 Å from its images. Its size is fixed, as are the atoms at its second boundary, 14.1 Å away. The perfect crystal's cell has 128 sites, and meshes that are about as dense. A learned potential proposed the defect's forms and the hops between them, some of several atoms at once, within about 4.5 Å of the boundary. An optimiser of ours then relaxed on r²SCAN's forces the forms that might be lowest, and the forms and saddles of the lowest routes, aiming at 0.03 eV/Å, on 6 k-points and with a Gaussian smearing of 0.25 eV. Those runs had no spin. Hops in which atoms pass from site to site in a ring round the cell were left out. Each relaxed hop was traced from end to end, in steps that move no atom by more than about 1 Å, so a short one may have no points but its ends and its top. No frequencies were calculated. Each energy is a single point on 30 k-points, with a search for lower electronic states, extrapolated from a smearing of 0.15 eV. There the program solves a few k-points and interpolates to the rest, and the search's trials take a coarser mesh. The other methods are such single points on r²SCAN's deciding structures, on 30 k-points, scaled to their own volume of W: PBEsol (330 eV, lengths × 0.9952) and RPBE (330 eV, lengths × 1.0091). Lengths, charges and moments are r²SCAN's. A route is a chain of hops that carries B on without end, at least partly along the named direction, and its migration barrier is its highest point over that defect's lowest form. Each activation energy counts from the lowest state in its own cell, so where the boundary binds the mover it can have a higher one than the crystal and still carry more. An activation energy adds the cost of forming that defect from the lowest state of B in the same cell, with the host's atoms taken from or given to the perfect crystal. B was made to travel only as an interstitial.", "known_errors": "In random cases without a gap, a second search, twice as hard and on another potential, changed the easiest direction's value by 0.03 eV on average (2% of the mean value), and by over 0.1 eV in 4 of 32, and the other direction's by 0.02 eV on average (1% of the mean value), and by over 0.1 eV in 3 of 32. In tests, mostly of metals' grain boundaries, a new search in a cell of about twice the area changed the easiest direction's value by 0.15 eV on average (8% of the mean value), and by over 0.1 eV in 7 of 12, and the other direction's by 0.13 eV on average (6% of the mean value), and by over 0.1 eV in 3 of 11. One ordered boundary or interface at 0 K isn't a real one, which is more disordered and has many routes.", "lab_check": "This sort missed its lab check, of activation energies in metals. Differences between guests in one metal were off by 0.41 eV, or 148% of their measured size. Differences between metals' self-diffusion were off by 0.50 eV, or 54% of their measured size. Most guests' measurements are of the triple product, which includes segregation, and were compared with the route's top over the guest in the perfect crystal. The median of three of our higher-energy boundaries stood for a polycrystal. Each was taken in its easiest direction, though a real polycrystal needs the harder ones too.", "clean_boundary": {"method": "r²SCAN", "crystal": "bcc", "sigma": 3, "disorientation_deg": 60.0, "energy_J_m2": 2.584, "excess_volume_A": 0.36, "work_of_separation_J_m2": 5.09, "roomiest_hole_radius_A": 2.16, "roomiest_hole_radius_in_the_bulk_A": 1.77, "repeat_in_coincidence_cells": 1, "found_by": "A search of 3,312 trials on interatomic potentials, ranked by the learned PET-MAD, varied the grains' slide, the boundary's number of atoms and its repeat, at the crystal's composition. r²SCAN relaxed the lowest candidates, and this is the lowest of those that ended soundly, or the simplest that ties with it. Another form lies within 3% of its energy."}, "in_the_perfect_crystal": [{"defect": "B on a site", "searched": {"PET-MAD": {"starts": 5, "forms": 1}, "r²SCAN": {"forms": 1}}, "forms": [{"form": "A", "B": {"neighbours_A": {"W": [2.35, 2.35, 2.35, 2.35, 2.43]}, "next_atom_beyond_those_A": 3.24, "Voronoi_volume_A3": 14.9, "from_the_nearest_W_site_A": 0.78, "Bader_charge_e": -0.78}, "over_the_lowest_form_eV": {"r²SCAN": 0.0}}], "lowest_form_over_the_lowest_state_of_B_here_eV": {"r²SCAN": 0.6, "PBEsol": 0.4, "RPBE": 0.55}}, {"defect": "B as an interstitial", "searched": {"PET-MAD": {"starts": 18, "forms": 1, "paths": 9}, "r²SCAN": {"forms": 1, "paths": 1}}, "forms": [{"form": "A", "B": {"neighbours_A": {"W": [1.97, 1.97, 2.21, 2.21, 2.21, 2.21]}, "next_atom_beyond_those_A": 3.55, "Voronoi_volume_A3": 9.6, "Bader_charge_e": -1.28}, "over_the_lowest_form_eV": {"r²SCAN": 0.0}}], "lowest_form_over_the_lowest_state_of_B_here_eV": {"r²SCAN": 0.0, "PBEsol": 0.0, "RPBE": 0.0}, "main_hops": [{"hop": 1, "between_forms": ["A", "A"], "atoms_that_move_A": [["B", 1.58]], "B_at_the_top": {"neighbours_A": {"W": [2.03, 2.03, 2.03, 2.03]}, "next_atom_beyond_those_A": 2.79, "Voronoi_volume_A3": 10.5, "Bader_charge_e": -0.98}, "top_over_its_two_ends_eV": {"r²SCAN": [1.7, 1.7]}, "top_over_the_lowest_form_eV": {"r²SCAN": 1.7}}], "lowest_route_in_any_direction": {"hops_in_a_repeat": 2, "repeat_A": 3.17, "highest_hop": 1, "migration_barrier_eV": {"r²SCAN": 1.7, "PBEsol": 1.6, "RPBE": 1.57}}}], "at_the_boundary": [{"defect": "B on a site", "searched": {"PET-MAD": {"starts": 21, "forms": 7}, "r²SCAN": {"forms": 1}}, "forms": [{"form": "A", "B": {"height_A": 1.45, "neighbours_A": {"W": [2.33, 2.35, 2.36, 2.36, 2.45, 2.46, 2.74]}, "next_atom_beyond_those_A": 3.2, "Voronoi_volume_A3": 13.1, "from_the_nearest_W_site_A": 0.61, "Bader_charge_e": -1.02}, "over_the_lowest_form_eV": {"r²SCAN": 0.0}}], "lowest_form_over_the_lowest_state_of_B_here_eV": {"r²SCAN": 1.48, "PBEsol": 1.38, "RPBE": 1.38}}, {"defect": "B as an interstitial", "searched": {"PET-MAD": {"starts": 41, "forms": 6, "paths": 37}, "r²SCAN": {"forms": 1, "paths": 2, "further_tops_looked_at": 1}}, "forms": [{"form": "A", "B": {"height_A": 0.0, "neighbours_A": {"W": [2.18, 2.19, 2.28, 2.28, 2.32, 2.32]}, "next_atom_beyond_those_A": 3.26, "Voronoi_volume_A3": 11.9, "Bader_charge_e": -1.02}, "over_the_lowest_form_eV": {"r²SCAN": 0.0}}], "lowest_form_over_the_lowest_state_of_B_here_eV": {"r²SCAN": 0.0, "PBEsol": 0.0, "RPBE": 0.0}, "main_hops": [{"hop": 1, "between_forms": ["A", "A"], "atoms_that_move_A": [["B", 1.21]], "B_at_the_top": {"height_A": 0.0, "neighbours_A": {"W": [2.14, 2.14]}, "next_atom_beyond_those_A": 2.44, "Voronoi_volume_A3": 12.5, "Bader_charge_e": -0.84}, "top_over_its_two_ends_eV": {"r²SCAN": [0.1, 0.1]}, "top_over_the_lowest_form_eV": {"r²SCAN": 0.1}}, {"hop": 2, "between_forms": ["A", "A"], "atoms_that_move_A": [["B", 3.27]], "B_at_the_top": {"height_A": 0.77, "neighbours_A": {"W": [2.04, 2.05, 2.26, 2.34, 2.58, 2.59]}, "next_atom_beyond_those_A": 3.17, "Voronoi_volume_A3": 13.0, "Bader_charge_e": -0.9}, "top_over_its_two_ends_eV": {"r²SCAN": [2.44, 2.44]}, "top_over_the_lowest_form_eV": {"r²SCAN": 2.44}}], "lowest_route_along_[1-10]": {"hops_in_a_repeat": 2, "repeat_A": {"[1-10]": 2.24, "[11-2]": 3.88}, "highest_hop": 2, "migration_barrier_eV": {"r²SCAN": 2.44, "PBEsol": 2.57, "RPBE": 2.32}}, "lowest_route_along_[11-2]": {"hops_in_a_repeat": 2, "repeat_A": {"[1-10]": 2.24, "[11-2]": 3.88}, "highest_hop": 2, "migration_barrier_eV": {"r²SCAN": 2.44, "PBEsol": 2.57, "RPBE": 2.32}}}], "result": {"in the perfect crystal": {"carried_in_r²SCAN_by": "B as an interstitial", "activation_energy_eV": {"r²SCAN": 1.7, "PBEsol": 1.6, "RPBE": 1.57}}, "along [1-10]": {"carried_in_r²SCAN_by": "B as an interstitial", "activation_energy_eV": {"r²SCAN": 2.44, "PBEsol": 2.57, "RPBE": 2.32}}, "along [11-2]": {"carried_in_r²SCAN_by": "B as an interstitial", "activation_energy_eV": {"r²SCAN": 2.44, "PBEsol": 2.57, "RPBE": 2.32}}, "segregation_energy_eV_negative_if_bound": {"r²SCAN": -3.57, "PBEsol": -3.51, "RPBE": -3.23}, "easiest_top_over_the_lowest_state_in_the_perfect_crystal_eV": {"r²SCAN": -1.13, "PBEsol": -0.94, "RPBE": -0.91}, "easiest_direction_less_the_perfect_crystal_eV": {"r²SCAN": 0.74, "PBEsol": 0.96, "RPBE": 0.75}, "agreement": "The methods agree on the sign. In r²SCAN, PBEsol and RPBE the activation energy is higher along the boundary. They span 0.22 eV, or 23% of the largest.", "with_the_segregation_energy_counted": {"about": "That difference plus the segregation energy is the change in the activation energy of the flux of B, while it's dilute and in equilibrium with the perfect crystal. A strongly bound one soon fills its sites, and then gains less.", "easiest_direction_less_the_perfect_crystal_eV": {"r²SCAN": -2.83, "PBEsol": -2.54, "RPBE": -2.48}, "agreement": "The methods agree on the sign. In r²SCAN, PBEsol and RPBE that flux has a lower activation energy along the boundary. They span 0.35 eV, or 12% of the largest."}, "log10_rates": {"about": "The common logarithm of (kT/h) exp(−E/kT), per second, with that activation energy as E. The prefactor is assumed, and entropies and correlation are left out, so it may be off by a few powers of ten.", "at_100_C": {"easiest direction": {"r²SCAN": -20.1, "PBEsol": -21.8, "RPBE": -18.4, "spread": 3.4}, "perfect crystal": {"r²SCAN": -10.1, "PBEsol": -8.7, "RPBE": -8.3, "spread": 1.8}}, "at_400_C": {"easiest direction": {"r²SCAN": -5.1, "PBEsol": -6.1, "RPBE": -4.2, "spread": 1.9}, "perfect crystal": {"r²SCAN": 0.4, "PBEsol": 1.2, "RPBE": 1.4, "spread": 1.0}}}}, "structures": {"of": "B as an interstitial, at the boundary, relaxed in r²SCAN", "cell_A": [[8.9633, 0.0, 0.0], [4.4816, 7.7624, 0.0], [0.0, 0.0, 28.1601]], "boundary_at_z_A": 14.08, "symbols": "W W W W W W W W W W W W W W W W W W W W W W W W W W W W W W W W W W W W W W W W W W W W W W W W W W W W W W W W W W W W W W W W W W W W W W W W W W W W W W W W W W W W W W W W W W W W W W W W W W W W W W W W W W W W W W W W W W W W W W W W B", "lowest_form_A": [[0.0, 0.0, 0.0], [4.48, 2.59, 1.24], [2.24, 1.29, 2.0], [2.24, 1.29, 26.16], [4.48, 2.59, 26.92], [2.24, 3.88, 0.0], [6.72, 6.47, 1.24], [4.48, 5.18, 2.0], [4.48, 5.18, 26.16], [6.72, 6.47, 26.92], [4.48, 0.0, 0.0], [8.96, 2.59, 1.24], [6.72, 1.29, 2.0], [6.72, 1.29, 26.16], [8.96, 2.59, 26.92], [6.72, 3.88, 0.0], [11.2, 6.47, 1.24], [8.96, 5.18, 2.0], [8.96, 5.18, 26.16], [11.2, 6.47, 26.92], [0.0, -0.0, 2.9], [4.48, 2.59, 3.85], [2.24, 1.29, 4.74], [0.0, -0.0, 5.65], [4.48, 2.58, 6.57], [2.24, 1.29, 7.48], [-0.0, -0.0, 8.41], [4.48, 2.58, 9.29], [2.24, 1.29, 10.19], [-0.0, -0.01, 11.17], [4.47, 2.58, 12.01], [2.2, 1.26, 12.81], [-0.01, -0.01, 14.08], [2.2, 1.26, 15.35], [4.47, 2.58, 16.15], [-0.0, -0.01, 16.99], [2.24, 1.29, 17.97], [4.48, 2.58, 18.87], [-0.0, -0.0, 19.75], [2.24, 1.29, 20.68], [4.48, 2.58, 21.59], [-0.0, -0.0, 22.51], [2.24, 1.29, 23.42], [4.48, 2.58, 24.31], [0.0, -0.0, 25.26], [2.24, 3.88, 2.9], [6.72, 6.47, 3.86], [4.48, 5.17, 4.74], [2.24, 3.88, 5.65], [6.72, 6.47, 6.58], [4.48, 5.17, 7.48], [2.24, 3.88, 8.41], [6.72, 6.47, 9.32], [4.49, 5.17, 10.2], [2.23, 3.88, 11.16], [6.73, 6.46, 12.08], [4.5, 5.18, 12.83], [2.29, 3.87, 14.08], [4.5, 5.18, 15.33], [6.73, 6.46, 16.08], [2.23, 3.88, 17.0], [4.49, 5.17, 17.96], [6.72, 6.47, 18.84], [2.24, 3.88, 19.75], [4.48, 5.17, 20.68], [6.72, 6.47, 21.58], [2.24, 3.88, 22.51], [4.48, 5.17, 23.42], [6.72, 6.47, 24.3], [2.24, 3.88, 25.26], [4.48, -0.0, 2.9], [8.96, 2.59, 3.86], [6.72, 1.29, 4.74], [4.48, -0.0, 5.65], [8.96, 2.58, 6.58], [6.72, 1.29, 7.48], [4.48, -0.0, 8.41], [8.97, 2.58, 9.32], [6.72, 1.3, 10.2], [4.49, -0.02, 11.16], [8.96, 2.59, 12.08], [6.74, 1.29, 12.83], [4.5, 0.04, 14.08], [6.74, 1.29, 15.33], [8.96, 2.59, 16.08], [4.48, -0.02, 17.0], [6.72, 1.3, 17.96], [8.96, 2.58, 18.84], [4.48, -0.0, 19.75], [6.72, 1.29, 20.68], [8.96, 2.58, 21.58], [4.48, -0.0, 22.51], [6.72, 1.29, 23.42], [8.96, 2.59, 24.3], [4.48, -0.0, 25.26], [6.72, 3.88, 2.9], [11.2, 6.47, 3.86], [8.96, 5.17, 4.74], [6.72, 3.88, 5.65], [11.2, 6.47, 6.58], [8.96, 5.17, 7.48], [6.72, 3.88, 8.41], [11.2, 6.47, 9.32], [8.96, 5.17, 10.21], [6.74, 3.88, 11.16], [11.21, 6.46, 12.08], [8.97, 5.17, 12.83], [6.73, 3.88, 14.08], [8.97, 5.17, 15.33], [11.2, 6.46, 16.08], [6.73, 3.88, 17.0], [8.96, 5.17, 17.95], [11.2, 6.46, 18.84], [6.72, 3.88, 19.75], [8.96, 5.17, 20.68], [11.2, 6.46, 21.58], [6.72, 3.88, 22.51], [8.96, 5.17, 23.42], [11.2, 6.47, 24.3], [6.72, 3.88, 25.26], [3.88, 2.23, 14.08]], "top_of_the_easiest_route_A": [[0.0, 0.0, 0.0], [4.48, 2.59, 1.24], [2.24, 1.29, 2.0], [2.24, 1.29, 26.16], [4.48, 2.59, 26.92], [2.24, 3.88, 0.0], [6.72, 6.47, 1.24], [4.48, 5.18, 2.0], [4.48, 5.18, 26.16], [6.72, 6.47, 26.92], [4.48, 0.0, 0.0], [8.96, 2.59, 1.24], [6.72, 1.29, 2.0], [6.72, 1.29, 26.16], [8.96, 2.59, 26.92], [6.72, 3.88, 0.0], [11.2, 6.47, 1.24], [8.96, 5.18, 2.0], [8.96, 5.18, 26.16], [11.2, 6.47, 26.92], [0.02, -0.01, 2.89], [4.51, 2.57, 3.85], [2.29, 1.26, 4.74], [0.06, -0.04, 5.65], [4.55, 2.54, 6.57], [2.33, 1.24, 7.49], [0.1, -0.06, 8.41], [4.59, 2.52, 9.32], [2.37, 1.22, 10.23], [0.16, -0.06, 11.18], [4.63, 2.52, 12.08], [2.46, 1.16, 12.91], [-0.08, -0.04, 14.1], [1.89, 1.49, 15.37], [4.33, 2.66, 16.07], [-0.14, 0.07, 17.02], [2.1, 1.37, 17.99], [4.36, 2.64, 18.84], [-0.11, 0.06, 19.76], [2.15, 1.34, 20.69], [4.4, 2.63, 21.59], [-0.06, 0.03, 22.52], [2.19, 1.32, 23.42], [4.45, 2.6, 24.3], [-0.02, 0.01, 25.27], [2.26, 3.87, 2.89], [6.76, 6.45, 3.85], [4.53, 5.14, 4.74], [2.3, 3.84, 5.65], [6.8, 6.43, 6.57], [4.57, 5.12, 7.48], [2.34, 3.82, 8.41], [6.83, 6.41, 9.32], [4.61, 5.1, 10.2], [2.37, 3.77, 11.18], [6.85, 6.37, 12.08], [4.59, 5.11, 12.84], [2.23, 3.96, 14.1], [4.36, 5.24, 15.34], [6.57, 6.56, 16.07], [2.1, 3.96, 17.02], [4.37, 5.23, 17.96], [6.62, 6.54, 18.84], [2.14, 3.94, 19.76], [4.39, 5.22, 20.68], [6.64, 6.51, 21.59], [2.18, 3.92, 22.52], [4.43, 5.2, 23.43], [6.69, 6.49, 24.3], [2.22, 3.89, 25.27], [4.5, -0.01, 2.89], [9.0, 2.57, 3.86], [6.77, 1.27, 4.74], [4.54, -0.04, 5.64], [9.04, 2.54, 6.58], [6.81, 1.24, 7.48], [4.58, -0.06, 8.4], [9.08, 2.52, 9.32], [6.85, 1.23, 10.18], [4.63, -0.09, 11.12], [9.13, 2.49, 12.1], [6.9, 1.29, 12.79], [5.15, -0.39, 13.87], [6.62, 1.39, 15.32], [8.75, 2.71, 16.13], [4.32, 0.09, 16.95], [6.59, 1.36, 17.96], [8.84, 2.66, 18.86], [4.38, 0.06, 19.76], [6.63, 1.34, 20.68], [8.89, 2.63, 21.59], [4.42, 0.03, 22.51], [6.67, 1.32, 23.42], [8.93, 2.61, 24.31], [4.46, 0.01, 25.27], [6.74, 3.87, 2.89], [11.24, 6.45, 3.85], [9.01, 5.14, 4.74], [6.78, 3.84, 5.65], [11.28, 6.42, 6.57], [9.05, 5.12, 7.48], [6.82, 3.82, 8.39], [11.32, 6.4, 9.3], [9.08, 5.09, 10.18], [6.84, 3.81, 11.13], [11.36, 6.37, 11.96], [9.06, 5.01, 12.79], [6.69, 3.89, 14.08], [8.82, 5.21, 15.32], [11.09, 6.53, 16.15], [6.56, 3.97, 17.02], [8.84, 5.25, 17.96], [11.08, 6.54, 18.85], [6.62, 3.94, 19.76], [8.87, 5.22, 20.68], [11.13, 6.51, 21.59], [6.66, 3.91, 22.51], [8.91, 5.2, 23.42], [11.17, 6.49, 24.31], [6.7, 3.89, 25.27], [3.59, 0.49, 14.85]]}, "run_times": ["search for forms and paths on the learned potential PET-MAD, 9 runs (120 to 129 atoms): 3 to 263 s each on 8 vCPUs (AMD EPYC).", "search for forms and paths on the learned potential PET-MAD (121 atoms): 636 s on 16 vCPUs (AMD EPYC).", "r²SCAN relaxations of forms, paths and saddles in the DFT code, 7 runs (120 to 129 atoms): 159 to 1,593 s each on 8 vCPUs (AMD EPYC, Intel Xeon).", "r²SCAN single point, with a search for lower electronic states, in the DFT code, 6 runs (120 to 129 atoms): 28 to 35 s each on one H100.", "PBEsol stresses of the perfect crystal, for its lattice, in the DFT code (1 atoms): 4 s on 16 vCPUs (AMD EPYC).", "PBEsol single point, with a search for lower electronic states, in the DFT code, 4 runs (120 to 129 atoms): 17 to 26 s each on one H100.", "RPBE stresses of the perfect crystal, for its lattice, in the DFT code (1 atoms): 5 s on 16 vCPUs (AMD EPYC).", "RPBE single point, with a search for lower electronic states, in the DFT code, 4 runs (120 to 128 atoms): 14 to 39 s each on one H100.", "r²SCAN single point, with a search for lower electronic states, in the DFT code, 2 runs (120 to 128 atoms): 241 to 453 s each on 16 vCPUs (AMD EPYC).", "PBEsol single point, with a search for lower electronic states, in the DFT code, 2 runs (120 to 128 atoms): 88 to 232 s each on 16 vCPUs (AMD EPYC).", "RPBE single point, with a search for lower electronic states, in the DFT code, 2 runs (120 to 128 atoms): 81 to 274 s each on 16 vCPUs (AMD EPYC).", "PBEsol single point, with a search for lower electronic states, in the DFT code, 2 runs (128 to 129 atoms): 14 to 16 s each on one H200.", "r²SCAN single point, with a search for lower electronic states, in the DFT code (129 atoms): 30 s on one H200.", "RPBE single point, with a search for lower electronic states, in the DFT code, 2 runs (129 atoms): 15 to 21 s each on one H200."]}